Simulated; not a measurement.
{"material": "amorphous Si₆₄Ta₂₇Ti₉ oxynitride with 22% N", "family": "silicate, aluminate and oxynitride glasses", "design": {"Al": 0, "Mg": 0, "Sr": 0, "La": 0, "Y": 0, "Sc": 0, "Ta": 27, "Ti": 9, "nitrogen": 22}, "nominal_atomic_percent": {"Si": 21.89, "Ta": 9.24, "Ti": 3.08, "O": 51.32, "N": 14.47}, "method": "One small cell of this glass, which a learned potential quenched from the melt. r²SCAN in the DFT code relaxed the atoms without spin, in a cell whose volume the potential had set, and HSE06 was run on the result. A gap lies between a cell's highest filled and lowest empty levels at Γ, so tail and defect states count. The formation energy is from the elements' crystals and O₂ and N₂ molecules, with no correction. The quench is many orders of magnitude faster than any real melt's, and the glass has no hydrogen or pores, so a deposited film may be denser or lighter. This composition may crystallise, unmix or lose nitrogen when it is really melted.", "check_against_measurements": "None of these values has been checked against measurements.", "atoms_in_the_cell": {"N": 11, "O": 41, "Si": 17, "Ta": 7, "Ti": 3}, "shows_crystalline_order": false, "formation_energy_ev_per_atom": -2.432, "r2scan_gap_ev": 1.462, "hse06_gap_ev": 2.607, "relaxation": {"converged": true, "steps": 11, "energy_change_ev": -0.409, "largest_force_left_ev_per_angstrom": 0.043}, "structure_from_the_learned_potential": {"cubic_cell_side_angstrom": 10.454, "positions_angstrom": {"N": [[1.747, 8.531, 5.219], [1.591, 4.375, 1.82], [5.451, 2.823, 9.294], [0.934, 1.495, 1.537], [7.13, 10.033, 3.532], [0.609, 7.055, 1.865], [5.241, 1.356, 4.279], [5.481, 6.167, 2.881], [2.871, 6.536, 3.701], [1.868, 6.133, 7.416], [4.438, 8.887, 3.67]], "O": [[7.109, 3.995, 2.386], [5.875, 5.124, 7.555], [9.757, 9.462, 1.733], [10.106, 5.351, 9.876], [4.251, 7.074, 8.112], [4.959, 6.569, 5.523], [7.378, 3.092, 7.347], [7.668, 7.3, 4.204], [4.197, 4.241, 4.411], [0.601, 0.223, 6.491], [10.425, 2.801, 3.848], [9.458, 5.323, 3.385], [2.312, 6.79, 9.996], [6.662, 10.292, 6.184], [0.327, 0.528, 9.019], [3.039, 2.194, 2.92], [4.573, 3.877, 1.375], [1.016, 4.919, 4.923], [6.974, 0.674, 0.501], [1.499, 9.37, 0.355], [7.863, 1.924, 5.035], [3.464, 0.336, 9.38], [9.833, 3.287, 6.254], [2.783, 0.45, 4.771], [6.981, 8.474, 1.519], [8.809, 1.504, 2.51], [6.031, 10.149, 8.675], [0.312, 8.662, 7.79], [2.049, 9.115, 2.714], [9.001, 1.111, 7.39], [4.808, 2.813, 6.656], [0.279, 0.212, 3.964], [3.635, 4.773, 9.255], [2.708, 2.428, 0.136], [2.04, 2.699, 5.714], [4.543, 0.457, 1.321], [6.511, 7.845, 7.253], [9.635, 6.655, 5.769], [7.787, 4.682, 4.971], [8.522, 9.366, 7.923], [6.003, 5.266, 0.181]], "Si": [[5.436, 6.631, 7.1], [0.795, 8.731, 1.67], [6.717, 0.654, 4.794], [9.979, 10.241, 7.717], [6.959, 9.396, 7.529], [2.836, 8.221, 3.884], [4.372, 5.824, 4.172], [1.339, 10.232, 5.155], [10.398, 1.39, 2.906], [0.672, 3.386, 5.295], [8.533, 2.344, 6.558], [3.003, 6.185, 8.656], [5.862, 3.482, 7.696], [2.146, 2.752, 1.637], [5.854, 4.906, 1.792], [8.625, 6.071, 4.633], [4.81, 4.159, 10.193]], "Ta": [[6.232, 8.076, 3.189], [0.788, 7.361, 6.586], [1.156, 5.666, 3.13], [4.019, 0.42, 3.16], [1.734, 0.682, 10.197], [7.96, 10.19, 1.801], [5.252, 0.886, 9.925]], "Ti": [[0.976, 5.782, 0.307], [3.85, 2.6, 5.132], [8.345, 3.572, 3.613]]}}, "structure_relaxed_by_dft": {"cubic_cell_side_angstrom": 10.454, "positions_angstrom": {"N": [[1.745, 8.564, 5.207], [1.642, 4.333, 1.871], [5.406, 2.829, 9.309], [0.948, 1.508, 1.528], [6.992, 10.06, 3.472], [0.634, 6.927, 1.776], [5.279, 1.434, 4.35], [5.463, 6.133, 2.941], [2.838, 6.512, 3.715], [2.011, 6.216, 7.323], [4.377, 8.885, 3.59]], "O": [[7.071, 3.949, 2.441], [5.84, 5.113, 7.563], [9.702, 9.301, 1.754], [0.042, 5.113, 9.706], [4.354, 7.134, 8.182], [4.938, 6.566, 5.555], [7.299, 3.037, 7.324], [7.639, 7.375, 4.26], [4.108, 4.221, 4.475], [0.585, 0.257, 6.446], [10.333, 2.834, 3.795], [9.373, 5.363, 3.446], [2.31, 6.946, 9.931], [6.766, 10.276, 6.145], [0.358, 0.594, 8.993], [3.074, 2.123, 2.936], [4.546, 3.872, 1.408], [0.984, 4.922, 4.931], [7.028, 0.556, 0.426], [1.398, 9.372, 0.333], [7.883, 1.949, 5.016], [3.48, 0.326, 9.421], [9.748, 3.342, 6.204], [2.856, 0.455, 4.79], [6.936, 8.399, 1.549], [8.823, 1.36, 2.433], [6.043, 10.2, 8.6], [0.417, 8.708, 7.809], [1.951, 9.022, 2.685], [8.994, 1.127, 7.406], [4.692, 2.81, 6.708], [0.325, 0.271, 3.957], [3.586, 4.874, 9.373], [2.736, 2.424, 0.153], [1.94, 2.664, 5.677], [4.649, 0.549, 1.324], [6.567, 7.848, 7.205], [9.613, 6.684, 5.81], [7.665, 4.793, 4.994], [8.576, 9.349, 7.936], [6.012, 5.243, 0.235]], "Si": [[5.459, 6.653, 7.119], [0.752, 8.614, 1.624], [6.746, 0.682, 4.784], [10.024, 10.261, 7.709], [7.021, 9.402, 7.511], [2.785, 8.205, 3.854], [4.318, 5.805, 4.226], [1.378, 10.267, 5.138], [10.396, 1.394, 2.874], [0.604, 3.409, 5.256], [8.519, 2.346, 6.569], [3.037, 6.311, 8.65], [5.804, 3.479, 7.701], [2.195, 2.714, 1.66], [5.819, 4.878, 1.836], [8.588, 6.156, 4.707], [4.78, 4.175, 10.229]], "Ta": [[6.196, 8.059, 3.187], [0.832, 7.396, 6.589], [1.127, 5.62, 3.113], [4.157, 0.442, 3.185], [1.734, 0.662, 10.215], [7.964, 10.158, 1.78], [5.26, 0.876, 9.915]], "Ti": [[1.212, 5.662, 0.238], [3.753, 2.591, 5.178], [8.305, 3.7, 3.703]]}}, "run_times": ["a learned potential's quench at 7 K/ps in LAMMPS, 4 melts to a run, 4 runs (398 to 403 atoms): 2,682 to 3,798 s each on 4 vCPUs (AMD EPYC, Intel Xeon).", "a learned potential's quench of 6 small cells in LAMMPS (82 atoms): 193 s on 4 vCPUs (AMD EPYC).", "r²SCAN relaxation, 6 runs (76 to 82 atoms): 38 to 126 s each on 16 vCPUs (AMD EPYC, Intel Xeon).", "r²SCAN single point, 6 runs (76 to 82 atoms): 7 to 18 s each on 16 vCPUs (AMD EPYC, Intel Xeon).", "HSE06 single point, 6 runs (76 to 82 atoms): 14 to 21 s each on 16 vCPUs (AMD EPYC, Intel Xeon)."]}